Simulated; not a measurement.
{"property": "ideal tensile strength", "host": "Ru", "host_structure": "hcp", "load": "tension along [0 0 0 1]", "guest": "Co on 1 of 16 Ru sites", "cell": "Ru15Co", "series": ["The ideal strength of hcp Ru in tension along [0 0 0 1], with a guest on 1 of 16 Ru sites", "The ideal strength of hcp Ru in tension along [0 0 0 1], by its share of Co on Ru sites"], "definition": "The crystal is stretched along [0 0 0 1], which is z, with its atoms and the other five stresses relaxed. The x axis is along [2 -1 -1 0]. The guests form an ordered, neutral superlattice, whether or not so much would dissolve. Its planes of guests can set the peak, so a random solution's strength may be quite different. The ideal strength is the first peak of the true stress against the engineering strain, along a path that keeps the cell's periodicity and the symmetry that the load leaves. It is an upper bound for a crystal with no defects, and real ones usually fail far below it.", "method": "r²SCAN, PBEsol and RPBE each relaxed the crystal and followed its own path, in VASP 6.6.1 (a patched build), in a cell of 16 atoms with 486 k-points and Methfessel–Paxton smearing of 0.2 eV. All values are from plane waves to 600 eV and the PAW datasets Ru_sv_GW and Co_sv_GW. Stresses were corrected for the basis's Pulay stress. An optimiser of ours relaxed whatever the load's symmetry leaves free, until what was left should change the stress by about 1% or 0.02 GPa, though a point, even the peak, can be some 6% high where the crystal is about to give way. The highest point was then nudged, within that symmetry, and relaxed again more tightly. A fall of under 2% or 0.12 GPa isn't counted as a peak. The peak is the highest calculated point, so its strain can be off by half a step, and its stress can be about 2% low. The runs had collinear spin, from a moment on the guest. With no load, the cell was also relaxed from a shake, which found nothing over 0.015 eV lower. The pure host that it's compared with was followed in the same supercell, with only the symmetry of the guest's site, so that it too can give way by a soft phonon that those allow. The pure host's path, on its own usual k-mesh, was tested near its highest stress, and further back if it was unstable there. The test took the phonons by finite displacements (Phonopy), at the 18 wavevectors of a supercell of 36 atoms with 216 k-points, and long waves in every direction from the elastic constants under that stress. It misses instabilities at other wavevectors, and any that has healed by that strain. Wavevectors are in the conventional cell's reciprocal vectors. There is no spin–orbit coupling, zero-point motion or temperature.", "known_errors": "Values of this sort haven't been checked against measurements. In a sample of cases, a finer k-mesh with less smearing moved most peaks by under 1%, but several metals' by up to 7%. Where a curve pauses, the mesh can also decide whether that pause counts as the first peak, and so change the value severalfold. Single points in a second code, our DFT code, on the same structures gave most peak stresses within 2%, and all over 1 GPa within 6%. A metal's first slope is less certain than its peak. In tests of a metal with a guest, the finer mesh moved changes from the pure host of under 20% by up to 2 percentage points, so a smaller change means little.", "doubts": ["Some of these results are doubtful; see the notes after them."], "peak_stress_GPa": {"r2SCAN": 35.9, "PBEsol": 43.8, "RPBE": 35.3}, "strain_at_the_peak_percent": {"r2SCAN": 9.3, "PBEsol": 10.0, "RPBE": 10.0}, "how_the_path_ends": {"r2SCAN, PBEsol and RPBE": "The stress passes through a smooth peak."}, "earlier_instability": "Whether a distortion that the path forbids sets in earlier wasn't tested. In r²SCAN, in the pure host, the path becomes unstable at about 7.2% strain and 34.7 GPa, which is 65% of its highest stress of 53.2 in its own cell, by a soft phonon at q = (0, 0.333, 0). So the guest's cell may not reach its peak either.", "pure_host_peak_stress_on_the_same_k_points_GPa": {"r2SCAN": 45.5, "PBEsol": 47.7, "RPBE": 39.8}, "change_from_the_pure_host_percent": {"r2SCAN": -21.1, "RPBE": -11.4}, "agreement_on_the_change": "The methods agree on the sign. They span 12.9 percentage points, or 95% of their mean size.", "unstrained_crystal": {"space_group": "P-6m2 (187)", "conventional_cell_to_which_the_indices_refer_as_a_mean_over_the_supercell": {"r2SCAN": {"a_ang": 2.693, "c_ang": 4.242, "gamma": 120.0}, "PBEsol": {"a_ang": 2.68, "c_ang": 4.226, "gamma": 120.0}, "RPBE": {"a_ang": 2.724, "c_ang": 4.291, "gamma": 120.0}}, "volume_that_the_guest_adds_good_to_about_1_r2SCAN_ang3": -2.6, "guest_moment_r2SCAN_muB": 1.27, "structure_r2SCAN": {"cell_ang": [[5.387, 0.0, 0.0], [-2.693, 4.665, 0.0], [0.0, 0.0, 8.485]], "atoms_ang": ["Ru 1.330 0.787 3.169", "Ru 0.000 1.555 5.303", "Ru 1.330 0.787 7.437", "Ru -1.350 3.886 1.061", "Ru 0.000 3.090 3.169", "Ru -1.340 3.892 5.303", "Ru 0.000 3.090 7.437", "Ru 2.693 1.559 1.061", "Ru 4.057 0.787 3.169", "Ru 2.693 1.547 5.303", "Ru 4.057 0.787 7.437", "Ru 1.350 3.886 1.061", "Ru 2.693 3.110 3.187", "Ru 1.340 3.892 5.303", "Ru 2.693 3.110 7.419", "Co 0.000 1.555 1.061"]}}, "path_r2SCAN": {"columns": ["strain_percent", "stress_GPa", "energy_meV_per_atom", "volume_change_percent", "strain_along_x_percent", "strain_along_y_percent", "the_Ru–Ru_bond_that_stretches_most_ang", "moment_muB_per_cell"], "rows": ["0.0 | -0.02 | 0.0 | 0.0 | 0.0 | 0.0 | 2.631 | 0.7", "1.0 | 5.44 | 2.2 | 0.5 | -0.2 | -0.2 | 2.645 | 0.71", "2.5 | 13.1 | 13.6 | 1.4 | -0.5 | -0.5 | 2.668 | 0.73", "5.0 | 24.4 | 52.0 | 3.0 | -0.9 | -0.9 | 2.708 | 0.81", "7.5 | 33.2 | 110.8 | 4.6 | -1.3 | -1.3 | 2.762 | 0.94", "8.8 | 35.6 | 145.6 | 5.5 | -1.5 | -1.5 | 2.822 | 0.79", "9.3 | 35.9 | 161.5 | 5.8 | -1.6 | -1.6 | 2.855 | 0.6", "10.0 | 35.7 | 181.7 | 6.3 | -1.7 | -1.7 | 2.893 | 0.35", "12.5 | 34.6 | 251.2 | 7.7 | -2.1 | -2.1 | 3.027 | -0.41"]}, "path_PBEsol_strain_percent_and_stress_GPa": "0.0 0.01; 1.0 5.77; 2.5 13.9; 5.0 26.0; 7.5 36.3; 8.8 40.4; 10.0 43.8; 10.4 43.6; 10.8 43.5; 11.0 43.1; 11.2 43.3; 11.6 42.7; 11.9 42.8; 12.2 42.3; 12.5 42.2; 12.8 42.0; 13.1 41.8; 13.8 41.4; 15.0 40.4", "path_RPBE_strain_percent_and_stress_GPa": "0.0 0.0; 1.0 4.98; 2.5 12.0; 5.0 22.4; 7.5 30.9; 8.8 33.9; 9.4 34.9; 10.0 35.3; 12.5 33.9", "at_the_highest_stress_r2SCAN": {"space_group": "P-6m2 (187)", "stresses_xx_yy_zz_yz_xz_xy_GPa_tension_positive": [-0.02, -0.02, 35.9, 0.0, 0.0, 0.0], "bonds_in_the_cell_with_their_lengths_unstrained_and_here_ang": ["6 Ru–Ru: 2.63 to 2.85", "6 Ru–Co: 2.61 to 2.82", "12 Ru–Ru: 2.63 to 2.83", "6 Ru–Ru: 2.63 to 2.72", "12 Ru–Ru: 2.64 to 2.73", "6 Ru–Ru: 2.63 to 2.70", "3 Ru–Ru: 2.68 to 2.66", "4 more sets", "6 Ru–Ru: 2.73 to 2.67", "3 Ru–Ru: 2.70 to 2.64", "3 Ru–Ru: 2.71 to 2.64"], "structure": {"cell_ang": [[5.301, 0.0, 0.0], [-2.651, 4.591, 0.0], [0.0, 0.0, 9.274]], "atoms_ang": ["Ru 1.317 0.770 3.537", "Ru 0.000 1.530 5.796", "Ru 1.317 0.770 8.056", "Ru -1.320 3.829 1.159", "Ru 0.000 3.052 3.537", "Ru -1.332 3.822 5.796", "Ru 0.000 3.052 8.056", "Ru 2.651 1.524 1.159", "Ru 3.984 0.770 3.537", "Ru 2.651 1.539 5.796", "Ru 3.984 0.770 8.056", "Ru 1.320 3.829 1.159", "Ru 2.651 3.061 3.381", "Ru 1.332 3.822 5.796", "Ru 2.651 3.061 8.211", "Co 0.000 1.530 1.159"]}}, "notes_on_the_results": {"doubts": ["In PBEsol the cell's moment is under 0.5 μB with no load and under 0.5 at the highest stress, where r²SCAN starts with 0.7, so it may follow another magnetic state.", "In RPBE the cell's moment is under 0.5 μB with no load and 0.8 at the highest stress, where r²SCAN starts with 0.7, so it may follow another magnetic state."]}, "run_times": ["r²SCAN relaxation of the crystal, in VASP, 2 runs (2 atoms): 38 to 491 s each on 16 vCPUs (AMD EPYC).", "r²SCAN relaxations of the crystal with its guest, in VASP (16 atoms): 7,954 s on 32 vCPUs (AMD EPYC).", "r²SCAN relaxations along the path, in VASP, 16 runs (16 atoms): 1,251 to 5,008 s each on 32 vCPUs (AMD EPYC, Intel Xeon).", "r²SCAN relaxations along the path, in VASP (2 atoms): 994 s on 16 vCPUs (AMD EPYC).", "r²SCAN phonons and stiffness of the unstrained crystal, in VASP (36 atoms): 9,406 s on 32 vCPUs (AMD EPYC).", "r²SCAN phonons and stiffness of the strained crystal, in VASP, 4 runs (36 atoms): 5,567 to 13,178 s each on 32 vCPUs (AMD EPYC, Intel Xeon).", "r²SCAN relaxation of the crystal, in VASP (16 atoms): 401 s on 32 vCPUs (Intel Xeon).", "PBEsol relaxation of the crystal, in VASP, 2 runs (16 atoms): 425 to 2,395 s each on 32 vCPUs (AMD EPYC).", "PBEsol relaxations along the path, in VASP, 27 runs (16 atoms): 1,251 to 5,233 s each on 32 vCPUs (AMD EPYC, Intel Xeon).", "RPBE relaxation of the crystal, in VASP, 2 runs (16 atoms): 313 to 2,455 s each on 32 vCPUs (AMD EPYC).", "RPBE relaxations along the path, in VASP, 13 runs (16 atoms): 1,304 to 2,961 s each on 32 vCPUs (AMD EPYC, Intel Xeon)."]}